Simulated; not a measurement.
{"formula": "LaAl2B28", "space_group": "P1", "property": "elastic stiffness", "method": {"name": "r²SCAN, from the stresses under strains of about 1% with the atoms relaxed, at 0 K", "program": "dft", "known_error": "In our tests of r²SCAN on semiconductors and insulators without moments, the bulk modulus was typically 6% from the measured one (167 crystals), and the shear modulus 4%, mostly too high (57). The strained cells have tetrahedra with Blöchl's correction."}, "notes": ["The constants are the independent ones, in Voigt's notation, with x along a and y in the plane of a and b.", "The first three moduli are a polycrystal's, as Hill's means of Reuss's and Voigt's bounds, and they give the sound speeds and the Debye temperature. The hydrostatic bulk modulus is a single crystal's, in the limit of zero pressure. The minimum conductivity is Cahill's estimate of what vibrations alone would carry in the same solid fully disordered, at high temperature, and isn't the crystal's.", "An elastically stable crystal can still have unstable vibrations."], "caution": "The crystal's structure or ground state is in some doubt; see the notes after the results.", "structure": {"cell": {"a": 7.291, "b": 7.322, "c": 10.969, "alpha": 103.92, "beta": 100.26, "gamma": 111.17}, "sites": [["La", "1a", -0.0025, -0.0004, 0.0008], ["La", "1a", 0.2043, 0.4865, 0.2861], ["Al", "1a", 0.5685, 0.1927, 0.6247], ["Al", "1a", 0.5971, 0.4845, 0.8839], ["Al", "1a", 0.6184, 0.7698, 0.1554], ["Al", "1a", 0.9511, 0.463, 0.5143], ["B", "1a", 0.2031, 0.6028, 0.7785], ["B", "1a", 0.204, 0.2565, 0.4447], ["B", "1a", 0.2017, 0.0981, 0.2818], ["B", "1a", 0.2059, 0.7592, 0.9397], ["B", "1a", 0.2205, 0.1165, 0.5551], ["B", "1a", 0.2212, 0.3683, 0.8017], ["B", "1a", 0.2252, 0.6197, 0.0566], ["B", "1a", 0.2269, 0.8727, 0.3055], ["B", "1a", 0.2315, 0.3752, 0.9713], ["B", "1a", 0.2362, 0.8744, 0.4721], ["B", "1a", 0.351, 0.6105, 0.9334], ["B", "1a", 0.3566, 0.1131, 0.4313], ["B", "1a", 0.3704, 0.2845, 0.7143], ["B", "1a", 0.3772, 0.6862, 0.6901], ["B", "1a", 0.3856, 0.526, 0.5354], ["B", "1a", 0.3817, 0.0257, 0.0301], ["B", "1a", 0.3808, 0.1873, 0.1919], ["B", "1a", 0.3803, 0.799, 0.2184], ["B", "1a", 0.4017, 0.2889, 0.0564], ["B", "1a", 0.4059, 0.7898, 0.5568], ["B", "1a", 0.5214, 0.5278, 0.6842], ["B", "1a", 0.517, 0.0285, 0.1866], ["B", "1a", 0.5608, 0.1953, 0.9718], ["B", "1a", 0.5629, 0.9462, 0.725], ["B", "1a", 0.5646, 0.4494, 0.227], ["B", "1a", 0.5743, 0.7014, 0.4787], ["B", "1a", 0.5708, 0.1852, 0.814], ["B", "1a", 0.5826, 0.6985, 0.3202], ["B", "1a", 0.6108, 0.7837, 0.9632], ["B", "1a", 0.6294, 0.7778, 0.8023], ["B", "1a", 0.625, 0.286, 0.4648], ["B", "1a", 0.6292, 0.0297, 0.0546], ["B", "1a", 0.6433, 0.5326, 0.5578], ["B", "1a", 0.6305, 0.2779, 0.3068], ["B", "1a", 0.6741, 0.4461, 0.0949], ["B", "1a", 0.6865, 0.9506, 0.5956], ["B", "1a", 0.7911, 0.1854, 0.224], ["B", "1a", 0.8026, 0.6939, 0.7257], ["B", "1a", 0.821, 0.6779, 0.0676], ["B", "1a", 0.8133, 0.452, 0.2508], ["B", "1a", 0.8149, 0.2903, 0.0888], ["B", "1a", 0.8216, 0.9531, 0.7468], ["B", "1a", 0.8221, 0.1867, 0.5631], ["B", "1a", 0.8287, 0.7932, 0.5913], ["B", "1a", 0.8429, 0.3659, 0.8445], ["B", "1a", 0.8444, 0.8651, 0.3507], ["B", "1a", 0.9625, 0.1003, 0.3093], ["B", "1a", 0.9687, 0.6086, 0.8088], ["B", "1a", 0.9731, 0.106, 0.4777], ["B", "1a", 0.9757, 0.6048, 0.9753], ["B", "1a", 0.9748, 0.3633, 0.7234], ["B", "1a", 0.9765, 0.8585, 0.2279], ["B", "1a", 0.9944, 0.2211, 0.8357], ["B", "1a", 0.9948, 0.3805, 0.9985], ["B", "1a", 0.9934, 0.7207, 0.3408], ["B", "1a", 0.9985, 0.8759, 0.5016]], "relaxed_in": "r²SCAN", "starting_structure": "a guess, made by putting other elements into another crystal's structure, and relaxing or resizing it with learned potentials"}, "values": {"bulk_modulus_GPa": 195, "shear_modulus_GPa": 205, "young_modulus_GPa": 456, "poisson_ratio": 0.11, "elastically_stable": true, "elastic_constants_GPa": {"C11": 457, "C12": 53.7, "C13": 72.6, "C22": 472, "C23": 55.4, "C33": 470, "C44": 213, "C55": 199, "C66": 213, "C14": -15.4, "C15": -19.1, "C16": 16.9, "C24": 13.8, "C25": -8.8, "C26": 23.4, "C34": 5.6, "C35": -17.2, "C36": -3.8, "C45": 13.6, "C46": -3.6, "C56": -0.4}, "density_g_per_cm3": 3.25, "hydrostatic_bulk_modulus_GPa": 194, "bulk_modulus_bounds_GPa": [194, 196], "shear_modulus_bounds_GPa": [204, 206], "universal_anisotropy_index": 0.06, "bulk_over_shear_modulus": 0.95, "young_moduli_along_x_y_z_GPa": [438, 458, 452], "linear_compressibilities_along_x_y_z_per_TPa": [1.74, 1.75, 1.67], "longitudinal_sound_speed_km_per_s": 12.0, "transverse_sound_speed_km_per_s": 7.95, "mean_sound_speed_km_per_s": 8.7, "debye_temperature_K": 1286, "minimum_lattice_thermal_conductivity_W_per_m_K": 3.8}, "ground_state": {"method": "r²SCAN", "program": "dft", "energy_above_hull_meV_per_atom": 15, "magnetic_order": "none"}, "notes_on_the_results": {"notes": ["The remaining notes are on the crystal's structure and ground state.", "The crystal's relaxation moved far from the starting structure.", "In r²SCAN, a gap as narrow as this crystal's is often half the real one, or less."]}, "run_times": {"this_property": ["r²SCAN relaxation in a fixed cell for the elastic constants, 13 runs (62 atoms, 384 k-points): from 3.4 min (5 steps) to 5.5 min (7 steps) on 16 vCPUs (Intel Xeon), summing to 56 min.", "r²SCAN single point for the elastic constants (62 atoms, 384 k-points): 2.3 min on 16 vCPUs (Intel Xeon).", "Together these used 15 vCPU-hours."]}}